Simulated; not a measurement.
{"title": "Diffusion of P through CoAl, as an interstitial", "series": ["Light impurities in CoAl, between the sites", "P in intermetallic compounds, between the sites"], "method": "Plane-wave PAW DFT in VASP 6.6.1, in a neutral periodic cell of the ideal crystal, of fixed size, with no spin–orbit coupling. The supercells have no spin, though PBEsol tested the guest's main structures for a moment. The learned potentials PET-MAD-S 1.6 and PET-OMat-S 1.0 proposed structures and shaped the optimiser's steps, and give none of the values. r²SCAN relaxed them with quicker settings: a coarse 2×2×2 k-mesh, a smearing of 0.2 eV, a cutoff of 400 eV, and softer PAW datasets, some with fewer semicore shells. Those also gave the guest's force constants, by central differences with the host held still. Its final energies are single points at 500 eV, with the recommended or harder datasets, on a 5×5×5 mesh in the coarse mesh's density (Harris's energy), extrapolated from a smearing of 0.1 eV to none. For those each structure was given any symmetry that it had within 0.1 Å, and stretched to those datasets' lattice, which was relaxed at 800 eV. r²SCAN+rVV10, PBEsol and RPBE gave single points at those structures on the coarse mesh, stretched to each one's own lattice (for r²SCAN+rVV10 only to first order, by the pressure), and take r²SCAN's correction for the mesh and its force constants. Each relaxed its own gases and elements.", "search": "Between them the potentials found 13 forms and tried 142 paths. r²SCAN's runs on those that could matter numbered 7 for single points, 3 for relaxations and 3 for searches for saddles. Each new saddle that converged was followed down to its ends. Twenty random cases were searched again, harder and from another seed but with the same potentials. They gave no path that was over 0.02 eV (1%) lower. The guest may push out a host atom that stays near, but the crystal has no other defect. In a real film, grain boundaries are often much faster than the lattice.", "definitions": "A migration barrier is the highest saddle of the lowest path found on which the guest can travel without end in those directions, over its lowest form. Directions are on the conventional cell's three axes. The diffusivity is a lone interstitial's, from harmonic transition-state theory for each hop found, summed over the crystal's network of them. It counts only the guest's own vibrations, and leaves out the host's, tunnelling, recrossing, expansion, melting and changes of phase. The theory fails where a barrier is under a few kT, and an error of 0.1 eV is 0.75 decades at 400 °C. The activation energy and D₀ are those of the tangent to ln D against 1/kT. The permeability is the interstitials' steady flux times a film's thickness, with 1 bar of each named gas on one side and no guest on the other. It assumes a dilute solution, surfaces in equilibrium with the gases, and that no compound of the guest forms, so under a reactive gas it's only a coefficient, to be scaled down to the guest's real activity. A relaxation volume is the defect's swelling of the crystal at a fixed shape: the rise in the cell's pressure times its volume, over the bulk modulus for an even scaling of the perfect crystal. A free crystal's can differ much where the crystal is anisotropic or its atoms shift under pressure, and a small one even in sign. The strain energy is roughly what the even swelling would release, and hasn't been taken off.", "known_errors": "We found no sound measurement for this sort of guest and host, so these values are unchecked. In tests, a still finer mesh moved barriers by up to 0.04 eV (3%) in eight cases, harder datasets at 600 eV by up to 0.01 eV (1%) in six, and a self-consistent density by as much in five. The fine mesh's own correction can be 0.2 eV (about 10%), so the path that the coarse one chose may not be quite the lowest. The cell's size wasn't tested. Relaxation volumes come from the coarse mesh, and were up to 12% off for five interstitials, and probably about 20% for copper's vacancy, though one doubtful test gave 50%. A hop that seemed to lie well under the highest had only one single point, which can miss its top.", "doubts": ["In tests with spin in another program, r²SCAN gave this crystal moments, alone or around a vacancy, which are probably an error of that functional. These runs leave them out.", "Some of these results are doubtful; see the notes after them."], "host": {"name": "CoAl", "structure": "CsCl type", "space_group": "Pm-3m (221)", "r²SCAN lattice constants, Å": [2.822, 2.822, 2.822], "r²SCAN bulk modulus, under a uniform stretch with no relaxation, GPa": 198, "supercell": "108 sites, about 12 Å or more from their images", "formation energy, eV per atom": {"r²SCAN": -0.57, "r²SCAN+rVV10": -0.56, "PBEsol": -0.63, "RPBE": -0.58}, "r²SCAN mean Bader charges, e": {"Co": -2.05, "Al": 2.05}}, "traps": "In r²SCAN, the Al vacancy binds this guest by 8.46 eV. In r²SCAN, the Co vacancy binds this guest by 4.64 eV. With vacancies in equilibrium, r²SCAN has at most about 10^-39 of the guests as interstitials at 400 °C. So a measured diffusivity would be that much lower, unless the guest moves faster with vacancies, which wasn't calculated. Such traps lower the effective diffusivity, but not the steady permeation by interstitials.", "values": {"migration barrier in all three dimensions, eV": {"static": {"r²SCAN": 0.21, "r²SCAN+rVV10": 0.2, "PBEsol": 0.21, "RPBE": 0.23}, "with zero-point energies": {"r²SCAN": 0.19, "r²SCAN+rVV10": 0.18, "PBEsol": 0.18, "RPBE": 0.21}}, "agreement": "r²SCAN, r²SCAN+rVV10, PBEsol and RPBE put the lowest static barrier from 0.20 to 0.23 eV, a spread of 14% of r²SCAN's value.", "diffusivity": {"log₁₀ D, with D in m²/s": {"100 °C": {"r²SCAN": -9.8, "r²SCAN+rVV10": -9.7, "PBEsol": -10.0, "RPBE": -10.3}, "400 °C": {"r²SCAN": -8.7, "r²SCAN+rVV10": -8.7, "PBEsol": -8.8, "RPBE": -9.0}, "800 °C": {"r²SCAN": -8.2, "r²SCAN+rVV10": -8.2, "PBEsol": -8.3, "RPBE": -8.4}}, "activation energy at 400 °C, eV": {"r²SCAN": 0.17, "r²SCAN+rVV10": 0.17, "PBEsol": 0.19, "RPBE": 0.22}, "log₁₀ D₀ at 400 °C, with D₀ in m²/s": {"r²SCAN": -7.4, "r²SCAN+rVV10": -7.4, "PBEsol": -7.4, "RPBE": -7.3}}, "log₁₀ of the permeability, in atoms m⁻¹ s⁻¹": {"under P₂": {"100 °C": {"r²SCAN": -58.2, "r²SCAN+rVV10": -56.5, "PBEsol": -44.3, "RPBE": -47.6}, "400 °C": {"r²SCAN": -24.5, "r²SCAN+rVV10": -23.5, "PBEsol": -16.8, "RPBE": -18.6}, "800 °C": {"r²SCAN": -8.8, "r²SCAN+rVV10": -8.2, "PBEsol": -4.0, "RPBE": -5.2}}, "under PH₃ and H₂": {"100 °C": {"r²SCAN": -64.5, "r²SCAN+rVV10": -62.9, "PBEsol": -52.0, "RPBE": -51.8}, "400 °C": {"r²SCAN": -25.6, "r²SCAN+rVV10": -24.6, "PBEsol": -18.6, "RPBE": -18.5}, "800 °C": {"r²SCAN": -7.4, "r²SCAN+rVV10": -6.8, "PBEsol": -3.1, "RPBE": -3.0}}}}, "the lowest form, in r²SCAN": {"form": "The guest lies 1.55 Å from the nearest site, which is one of Al.", "guest's nearest atoms' distances, Å": {"Co": [1.99, 1.99, 2.35, 2.35], "Al": [2.11, 2.11, 2.54, 2.54]}, "guest's Bader charge, e": -1.54, "guest's Bader volume, Å³": 15.4, "quanta of the guest's vibrations, meV": [45, 60, 64], "relaxation volume, Å³": 24.4, "strain energy of the fixed cell, eV": 0.3, "atoms around the guest (x y z from it, Å)": "Co 0.86 -1.79 0.00; Co 0.86 1.79 0.00; Al -0.83 0.00 1.94; Al -0.83 0.00 -1.94; Co -1.92 1.36 0.00; Co -1.92 -1.36 0.00; Al 2.13 0.00 -1.39; Al 2.13 0.00 1.39; Al -0.66 -2.87 -1.46; Al -0.66 -2.87 1.46; Al -0.66 2.87 -1.46; Al -0.66 2.87 1.46; Co 0.78 1.46 2.87; Co 0.78 -1.46 2.87; Co 0.78 1.46 -2.87; Co 0.78 -1.46 -2.87"}, "the highest saddle for travel in all three dimensions, in r²SCAN": {"on a hop in which": "the guest moves 1.08 Å", "form": "The guest lies 1.32 Å from the nearest site, which is one of Al. Site with no atom of its own within 0.7 Å: Al (1.3 Å from the guest). An atom of Al (2.1 Å from the guest) lies off the sites, or shares one.", "guest's nearest atoms' distances, Å": {"Co": [1.96, 1.96], "Al": [2.08, 2.31, 2.31]}, "guest's Bader charge, e": -1.47, "guest's Bader volume, Å³": 15.5, "quanta of the guest's vibrations across the path, meV": [61, 66], "relaxation volume, Å³": 24.0, "strain energy of the fixed cell, eV": 0.29, "atoms around the guest (x y z from it, Å)": "Co 0.57 -1.79 0.57; Co 0.57 1.79 0.57; Al -1.47 0.00 -1.47; Al -0.96 0.00 2.11; Al 2.11 0.00 -0.96; Al 1.86 0.00 1.86; Co -2.24 1.37 0.45; Co -2.24 -1.37 0.45; Co 0.45 1.37 -2.24; Co 0.45 -1.37 -2.24; Al -0.96 -2.89 -0.96; Al -0.96 2.89 -0.96"}, "path": {"about": "These hops can be repeated without end, with any steps between forms that differ by under 0.35 Å, which are taken to have no barrier and aren't listed. Energies here are r²SCAN's with the quicker settings, which can be 0.1 eV or more off, over form A, which is the lowest. A form with no energy wasn't fully relaxed in DFT, and its shape may be a learned potential's.", "forms": {"A": {"energy, eV": 0.0, "form": "The guest lies 1.55 Å from the nearest site, which is one of Al.", "guest's nearest atoms' distances, Å": {"Co": [1.99, 1.99, 2.35, 2.35], "Al": [2.11, 2.11, 2.54, 2.54]}}, "B": {"energy, eV": 0.02, "form": "The guest lies 1.03 Å from the nearest site, which is one of Co. Site with no atom of its own within 0.7 Å: Co (1.0 Å from the guest). An atom of Co (1.9 Å from the guest) lies off the sites, or shares one.", "guest's nearest atoms' distances, Å": {"Co": [1.91, 2.17, 2.17], "Al": [2.17, 2.17]}}}, "hops": [{"from": "A", "to": "B", "in which": "the guest moves 0.68 Å and an atom of Co moves 0.58 Å", "top, eV": 0.09}, {"from": "B", "to": "A", "in which": "the guest moves 0.68 Å and an atom of Co moves 0.58 Å", "top, eV": 0.09}, {"from": "A", "to": "A", "in which": "the guest moves 1.08 Å", "top, eV": 0.15}]}, "notes_on_the_results": {"doubts": ["The fixed cell holds 0.30 eV of strain with the lowest interstitial, and in a larger one its energy would probably be lower by half of that or more.", "The fixed cell holds 0.29 eV of strain with the highest saddle, and in a larger one its energy would probably be lower by half of that or more."]}, "run_times": ["a perfect crystal, relaxed in r²SCAN in VASP, 4 runs (1 to 2 atoms): 50 to 189 s each on 32 vCPUs (AMD EPYC, Intel Xeon).", "a perfect crystal, relaxed in PBEsol in VASP, 3 runs (1 to 2 atoms): 21 to 140 s each on 32 vCPUs (AMD EPYC).", "a perfect crystal, relaxed in RPBE in VASP, 3 runs (1 to 2 atoms): 27 to 172 s each on 32 vCPUs (AMD EPYC).", "a perfect crystal, relaxed in r²SCAN+rVV10 in VASP, 3 runs (1 to 2 atoms): 52 to 237 s each on 32 vCPUs (AMD EPYC).", "a reference gas, relaxed in r²SCAN in VASP, with its vibrations, 3 runs (2 to 4 atoms): 186 to 377 s each on 16 vCPUs (AMD EPYC).", "a reference gas, relaxed in PBEsol in VASP, with its vibrations, 3 runs (2 to 4 atoms): 65 to 195 s each on 16 vCPUs (AMD EPYC, Intel Xeon).", "a reference gas, relaxed in RPBE in VASP, with its vibrations, 3 runs (2 to 4 atoms): 90 to 153 s each on 16 vCPUs (AMD EPYC).", "a reference gas, relaxed in r²SCAN+rVV10 in VASP, with its vibrations, 3 runs (2 to 4 atoms): 446 to 859 s each on 16 vCPUs (AMD EPYC).", "single points in r²SCAN and r²SCAN+rVV10 in VASP, with Bader charges by critic2, and r²SCAN's levels on the fine mesh, 5 runs (108 to 109 atoms): 1,360 to 3,186 s each on 32 vCPUs (Intel Xeon).", "a PBEsol single point in VASP, on the coarse mesh, 5 runs (108 to 109 atoms): 536 to 930 s each on 16 vCPUs (AMD EPYC).", "a RPBE single point in VASP, on the coarse mesh, 5 runs (108 to 109 atoms): 557 to 855 s each on 16 vCPUs (AMD EPYC).", "a search for forms and paths with the learned potential PET-MAD-S 1.6, which only proposes structures (109 atoms): 2,754 s on 8 vCPUs (Intel Xeon).", "a search for forms and paths with the learned potential PET-OMat-S 1.0, which only proposes structures (109 atoms): 4,915 s on 8 vCPUs (AMD EPYC).", "the choice of the next runs, with any further paths from the learned potential PET-MAD-S 1.6, 5 runs: 1 to 3 s each on 4 vCPUs (AMD EPYC).", "a r²SCAN single point in VASP, to screen a proposed structure, 7 runs (109 atoms): 752 to 1,547 s each on 16 vCPUs (AMD EPYC, Intel Xeon).", "a r²SCAN relaxation in VASP, with the guest's force constants, 3 runs (109 atoms): 1,736 to 3,146 s each on 32 vCPUs (AMD EPYC, Intel Xeon).", "a r²SCAN search for a saddle in VASP, with the guest's force constants and a descent to its ends, 2 runs (109 atoms): 3,174 to 3,441 s each on 32 vCPUs (AMD EPYC).", "a r²SCAN search for a saddle in VASP, from an elastic band, with the guest's force constants and a descent to its ends (109 atoms): 10,781 s on 32 vCPUs (Intel Xeon).", "PBEsol single points in VASP, with and without spin, 2 runs (109 atoms): 1,979 to 2,267 s each on 16 vCPUs (Intel Xeon)."]}